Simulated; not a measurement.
{"series": "Ideal strengths of rock-salt VN", "what_changes": "the load", "about": "These values are gathered from the members' own records, and the series may have further members that aren't given here. A pair of members is compared in the methods that have both. The methods disagree on it if two put it in opposite orders, each by more than any stated margin, and it's otherwise too close to tell if one is within that margin. Signs are counted likewise. A percentage is null where the mean size is within the margin. Agreement between methods doesn't show that they're right.", "quantities": [{"quantity": "the peak stress, in GPa", "methods_and_checks": [{"for": ["tension along [1 0 0]", "tension along [1 1 0]", "tension along [1 1 1]"], "about": "The ideal strength is the first peak of the true stress against the engineering strain, along a path that keeps the cell's periodicity and the symmetry that the load leaves. It is an upper bound for a crystal with no defects, and real ones usually fail far below it. Each functional followed its own path in VASP 6.6.1 (a patched build). On the cases calculated so far, the main method missed its check against published measurements, most of them taken from abstracts or at second hand: the limit in tension should be at least the strength of the best whiskers, nanowires and sheets, and was 2.4 times that at the median of 31 axes. But it was over 10% below in 5, mostly fcc metals along [1 1 0], whose measurements are themselves doubtful. Over all, the order was right in 84% of the pairs whose measurements differ by over 30%."}, {"for": ["shear on (0 0 1) along [1 1 0]", "shear on (1 1 0) along [1 -1 0]", "shear on (1 1 1) along [1 1 -2]"], "about": "The ideal strength is the first peak of the true stress against the engineering strain, along a path that keeps the cell's periodicity and the symmetry that the load leaves. It is an upper bound for a crystal with no defects, and real ones usually fail far below it. Each functional followed its own path in VASP 6.6.1 (a patched build). On the cases calculated so far, the main method missed its check against published measurements, most of them taken from abstracts or at second hand: a crystal's lowest limit in shear differed from the stress at an indenter's first pop-in by 38% (1.9 GPa) at the median of 22 crystals, and was the higher in 12, and the order was right in 83% of the pairs whose measurements differ by over 30%."}], "members": [{"member": "tension along [1 0 0]", "note": "In r²SCAN this structure is unstable, or nearly so, even with no load: its lowest phonon is 8.68i THz at q = (1, 0, 0), and its stiffness's least eigenvalue 149 GPa. So the values are those of a crystal that may distort only as far as its cell and symmetry allow. At the highest stress, r²SCAN has a state with moments of up to 1.3 μB that is 54.3 meV an atom lower. On the same structure its stress is about 24.6 GPa, against 33.2 without spin.", "r2SCAN": 33.2, "PBEsol": 34.5, "RPBE": 26.8}, {"member": "tension along [1 1 0]", "note": "In r²SCAN this structure is unstable, or nearly so, even with no load: its lowest phonon is 8.68i THz at q = (1, 0, 0), and its stiffness's least eigenvalue 149 GPa. So the values are those of a crystal that may distort only as far as its cell and symmetry allow.", "r2SCAN": 57.5, "PBEsol": 59.3, "RPBE": 47.7}, {"member": "tension along [1 1 1]", "note": "In r²SCAN this structure is unstable, or nearly so, even with no load: its lowest phonon is 8.68i THz at q = (1, 0, 0), and its stiffness's least eigenvalue 149 GPa. So the values are those of a crystal that may distort only as far as its cell and symmetry allow. The peak is far out, so a distortion that the path forbids may well set in much earlier.", "r2SCAN": 114.5, "PBEsol": 114.7, "RPBE": 99.6}, {"member": "shear on (0 0 1) along [1 1 0]", "note": "In r²SCAN this structure is unstable, or nearly so, even with no load: its lowest phonon is 8.68i THz at q = (1, 0, 0), and its stiffness's least eigenvalue 149 GPa. So the values are those of a crystal that may distort only as far as its cell and symmetry allow. At the highest stress, r²SCAN has a state with moments of up to 0.67 μB that is 10.7 meV an atom lower. On the same structure its stress is about 28.9 GPa, against 34.1 without spin.", "r2SCAN": 34.1, "PBEsol": 34.3, "RPBE": 29.5}, {"member": "shear on (1 1 0) along [1 -1 0]", "note": "In r²SCAN this structure is unstable, or nearly so, even with no load: its lowest phonon is 8.68i THz at q = (1, 0, 0), and its stiffness's least eigenvalue 149 GPa. So the values are those of a crystal that may distort only as far as its cell and symmetry allow. At the highest stress, r²SCAN has a state with moments of up to 1.19 μB that is 47.6 meV an atom lower. On the same structure its stress is about 24.5 GPa, against 29.7 without spin.", "r2SCAN": 29.7, "PBEsol": 30.9, "RPBE": 24.0}, {"member": "shear on (1 1 1) along [1 1 -2]", "note": "In r²SCAN this structure is unstable, or nearly so, even with no load: its lowest phonon is 8.68i THz at q = (1, 0, 0), and its stiffness's least eigenvalue 149 GPa. So the values are those of a crystal that may distort only as far as its cell and symmetry allow. The peak is far out, so a distortion that the path forbids may well set in much earlier.", "r2SCAN": 51.5, "PBEsol": 53.1, "RPBE": 42.4}], "agreement": {"margin": 0.2, "all methods": {"on_each_member's_sign": {"agree": 6, "disagree": 0}, "on_each_pair's_order": {"agree": 14, "disagree": 0, "too_close_to_tell": 1}}, "PBEsol against r2SCAN": {"on_each_member's_sign": {"agree": 6, "disagree": 0}, "on_each_pair's_order": {"agree": 14, "disagree": 0, "too_close_to_tell": 1}, "mean_difference": 1.05, "mean_absolute_difference_as_percent_of_the_mean_size": 2.0, "mean_absolute_difference_in_changes_between_members_as_percent_of_their_mean_size": 2.4}, "RPBE against r2SCAN": {"on_each_member's_sign": {"agree": 6, "disagree": 0}, "on_each_pair's_order": {"agree": 15, "disagree": 0}, "mean_difference": -8.42, "mean_absolute_difference_as_percent_of_the_mean_size": 15.8, "mean_absolute_difference_in_changes_between_members_as_percent_of_their_mean_size": 12.9}}}, {"quantity": "the strain at the peak, in per cent", "methods_and_checks": [{"for": ["tension along [1 0 0]", "tension along [1 1 0]", "tension along [1 1 1]"], "about": "The ideal strength is the first peak of the true stress against the engineering strain, along a path that keeps the cell's periodicity and the symmetry that the load leaves. It is an upper bound for a crystal with no defects, and real ones usually fail far below it. Each functional followed its own path in VASP 6.6.1 (a patched build). On the cases calculated so far, the main method missed its check against published measurements, most of them taken from abstracts or at second hand: the limit in tension should be at least the strength of the best whiskers, nanowires and sheets, and was 2.4 times that at the median of 31 axes. But it was over 10% below in 5, mostly fcc metals along [1 1 0], whose measurements are themselves doubtful. Over all, the order was right in 84% of the pairs whose measurements differ by over 30%."}, {"for": ["shear on (0 0 1) along [1 1 0]", "shear on (1 1 0) along [1 -1 0]", "shear on (1 1 1) along [1 1 -2]"], "about": "The ideal strength is the first peak of the true stress against the engineering strain, along a path that keeps the cell's periodicity and the symmetry that the load leaves. It is an upper bound for a crystal with no defects, and real ones usually fail far below it. Each functional followed its own path in VASP 6.6.1 (a patched build). On the cases calculated so far, the main method missed its check against published measurements, most of them taken from abstracts or at second hand: a crystal's lowest limit in shear differed from the stress at an indenter's first pop-in by 38% (1.9 GPa) at the median of 22 crystals, and was the higher in 12, and the order was right in 83% of the pairs whose measurements differ by over 30%."}], "members": [{"member": "tension along [1 0 0]", "note": "In r²SCAN this structure is unstable, or nearly so, even with no load: its lowest phonon is 8.68i THz at q = (1, 0, 0), and its stiffness's least eigenvalue 149 GPa. So the values are those of a crystal that may distort only as far as its cell and symmetry allow. At the highest stress, r²SCAN has a state with moments of up to 1.3 μB that is 54.3 meV an atom lower. On the same structure its stress is about 24.6 GPa, against 33.2 without spin.", "r2SCAN": 15.0, "PBEsol": 15.0, "RPBE": 15.0}, {"member": "tension along [1 1 0]", "note": "In r²SCAN this structure is unstable, or nearly so, even with no load: its lowest phonon is 8.68i THz at q = (1, 0, 0), and its stiffness's least eigenvalue 149 GPa. So the values are those of a crystal that may distort only as far as its cell and symmetry allow.", "r2SCAN": 40.0, "PBEsol": 37.5, "RPBE": 37.5}, {"member": "tension along [1 1 1]", "note": "In r²SCAN this structure is unstable, or nearly so, even with no load: its lowest phonon is 8.68i THz at q = (1, 0, 0), and its stiffness's least eigenvalue 149 GPa. So the values are those of a crystal that may distort only as far as its cell and symmetry allow. The peak is far out, so a distortion that the path forbids may well set in much earlier.", "r2SCAN": 50.0, "PBEsol": 52.5, "RPBE": 50.0}, {"member": "shear on (0 0 1) along [1 1 0]", "note": "In r²SCAN this structure is unstable, or nearly so, even with no load: its lowest phonon is 8.68i THz at q = (1, 0, 0), and its stiffness's least eigenvalue 149 GPa. So the values are those of a crystal that may distort only as far as its cell and symmetry allow. At the highest stress, r²SCAN has a state with moments of up to 0.67 μB that is 10.7 meV an atom lower. On the same structure its stress is about 28.9 GPa, against 34.1 without spin.", "r2SCAN": 38.5, "PBEsol": 38.5, "RPBE": 36.4}, {"member": "shear on (1 1 0) along [1 -1 0]", "note": "In r²SCAN this structure is unstable, or nearly so, even with no load: its lowest phonon is 8.68i THz at q = (1, 0, 0), and its stiffness's least eigenvalue 149 GPa. So the values are those of a crystal that may distort only as far as its cell and symmetry allow. At the highest stress, r²SCAN has a state with moments of up to 1.19 μB that is 47.6 meV an atom lower. On the same structure its stress is about 24.5 GPa, against 29.7 without spin.", "r2SCAN": 21.0, "PBEsol": 21.0, "RPBE": 21.0}, {"member": "shear on (1 1 1) along [1 1 -2]", "note": "In r²SCAN this structure is unstable, or nearly so, even with no load: its lowest phonon is 8.68i THz at q = (1, 0, 0), and its stiffness's least eigenvalue 149 GPa. So the values are those of a crystal that may distort only as far as its cell and symmetry allow. The peak is far out, so a distortion that the path forbids may well set in much earlier.", "r2SCAN": 49.0, "PBEsol": 49.0, "RPBE": 49.0}], "agreement": {"margin": 2.0, "all methods": {"on_each_member's_sign": {"agree": 6, "disagree": 0}, "on_each_pair's_order": {"agree": 13, "disagree": 0, "too_close_to_tell": 2}}, "PBEsol against r2SCAN": {"on_each_member's_sign": {"agree": 6, "disagree": 0}, "on_each_pair's_order": {"agree": 13, "disagree": 0, "too_close_to_tell": 2}, "mean_difference": 0.0, "mean_absolute_difference_as_percent_of_the_mean_size": 2.3, "mean_absolute_difference_in_changes_between_members_as_percent_of_their_mean_size": 9.6}, "RPBE against r2SCAN": {"on_each_member's_sign": {"agree": 6, "disagree": 0}, "on_each_pair's_order": {"agree": 13, "disagree": 0, "too_close_to_tell": 2}, "mean_difference": -0.767, "mean_absolute_difference_as_percent_of_the_mean_size": 2.2, "mean_absolute_difference_in_changes_between_members_as_percent_of_their_mean_size": 7.2}}}]}